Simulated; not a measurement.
{"property": "how strain changes a point defect's energies", "host": "4H-SiC", "formula": "SiC", "defect": "P on a site of Si paired with an interstitial C", "symbol": "P_Si–C_i", "method": "Plane-wave PAW DFT, in a supercell of 400 sites with one k-point at Γ, Gaussian smearing of 0.01 eV and no symmetry, at 0 K and without vibrations, dispersion or spin–orbit coupling. Each charge starts from its own lowest site, structure and spin, which a search of many sites, rebonded shapes and random moves had found in r²SCAN and HSE06, without strain and with an older build. HSE06 relaxed the atoms to 0.005 eV/Å without strain, and to 0.01 at each strain of the series. DD-r²SCAN and r²SCAN each moved the atoms again, without strain. Each method has its own lattice and elastic constants, and its cutoff's middle is 390 eV in HSE06, 450 eV in DD-r²SCAN and 450 eV in r²SCAN. DD-r²SCAN is a dielectric-dependent global hybrid on r²SCAN, whose 15.1% of exact exchange is the inverse of r²SCAN's optical permittivity. G₀W₀ gives only the slope of the host's gap, on r²SCAN's orbitals and lattice and among 6×6×2 k-points. Each relaxed cell was searched for lower electronic states, with an open shell's net spin held. A strained one starts from the unstrained structure and magnetic order, so another form may come lower under strain. Dipoles come from the stress less the perfect supercell's, averaged over the defect's own symmetry. Charged formation energies have Kumagai and Oba's correction, with r²SCAN's static permittivity and its slope in the strain. Their dipoles take the band edge's own slope, in place of the program's estimated offset.", "known_error": "Against measurements, and as a share of their mean size, HSE06 missed the volumes of 12 dopants in Si, Ge, GaAs and diamond by 20% on average, the pressure shifts of 16 levels in Si, Ge, GaAs and InP by 19%, and the traceless dipoles of 6 defects in Si and diamond by 26%, with every clear sign right. Most of those levels' shifts are largely the band's own. No other host was checked, and so no oxide or nitride.", "definitions": "Strain and stress are positive in tension. The conventional cell's a lies along x and its b in the plane of x and y, and tensors are listed as xx, yy, zz, yz, xz and xy. The elastic dipole is minus the formation energy's slope in the strain, with the atoms' chemical potentials fixed. The relaxation volume is that energy's slope in the pressure, where 1 Å³ is 6.24 meV/GPa. It's the crystal's change of volume at a fixed number of sites. An atom's listed neighbours are only its nearest, and may leave out bonds that are over about a tenth longer. A charged defect's values depend on where its electrons go, and have the Fermi level tied to the valence band's top unless they name the conduction band. Where a strain splits either edge, dipoles and slopes take its mean, while the series takes the highest valence state and the lowest conduction one. Under biaxial strain the crystal is a film on the named plane with a free face, and under uniaxial stress a bar along the named direction with free sides, both by linear elasticity. Slopes are for the printed orientation under each equivalent plane or direction. The series takes at each sign the one that lowers the energy most, as if the defect could turn. Each charge is oriented and turned by itself, so the difference of two charges' printed slopes needn't be a level's. The values hold only for the printed form and its copies under the host's symmetry. Any form on an unlike site or along an unlike bond (basal instead of along c, or the reverse) wasn't strained, though it can lie close in energy and have slopes of the other sign.", "notes": ["At the charge +1: Another spin lay close in the search, so the spin is uncertain.", "By the search it can also take the charge +2 and +3, at which it wasn't strained.", "At a biaxial strain of -2% in HSE06, the charge +1 may have changed its form, as an atom moved 0.51 Å and its spin moved."], "host_crystal": {"space_group": "P6_3mc", "a_b_c_Å": {"HSE06": [3.073, 3.073, 10.056], "DD-r²SCAN": [3.069, 3.069, 10.048], "r²SCAN": [3.078, 3.078, 10.077]}, "volume_per_atom_Å3": {"HSE06": 10.28, "DD-r²SCAN": 10.25, "r²SCAN": 10.33}, "bulk_modulus_GPa": {"HSE06": 233, "DD-r²SCAN": 235, "r²SCAN": 227}, "elastic_constants_in_HSE06_GPa": {"C11": 528, "C12": 115, "C13": 58, "C33": 577, "C44": 171, "C66": 207}, "band_gap_eV": {"HSE06": 3.15, "DD-r²SCAN": 3.51, "r²SCAN": 2.61}, "gap_under_pressure_meV_per_GPa": {"HSE06": 2.4, "DD-r²SCAN": 3.0, "r²SCAN": 2.2, "G₀W₀": 4.4}, "dipole_to_add_per_unit_charge_for_the_conduction_band_in_HSE06_eV": [-2.6, -2.6, 6.7, 0.0, 0.0, 0.0]}, "states": [{"charge": 1, "net_spin_μB": 2, "structure_in_HSE06": {"point_group_within_0.04_Å": "m", "in_words": "One P has 4 C at 1.70 to 1.81 Å, and lies 0.27 Å from a site of Si, which in the perfect crystal has 4 neighbours at a mean 1.89 Å. One C has 1 C at 1.36 Å and 2 Si at 1.79 Å, and lies 0.68 Å from a site of C, which in the perfect crystal has 4 neighbours at a mean 1.88 Å. One C has 1 C at 1.36 Å, 1 P at 1.70 Å and 1 Si at 1.82 Å, and lies 0.69 Å from a site of C, which in the perfect crystal has 4 neighbours at a mean 1.88 Å. The largest moments, in μB, are 0.56 on C, 0.49 on C and 0.14 on P.", "nearest_atoms_Å": ["P 0.00 0.11 -1.39", "C 0.00 -0.58 1.12", "C 0.00 0.48 0.27", "Si 1.67 -1.10 1.51", "Si -1.67 -1.10 1.51", "C 0.00 1.81 -1.92", "C 1.48 -0.86 -1.80", "Si 0.00 1.97 1.31", "C -1.48 -0.86 -1.80"]}, "Bader_charges_and_volumes_in_HSE06": "P +2.71 e and 5.8 Å³; C -1.45 e and 11.6 Å³; C -1.49 e and 11.1 Å³; the perfect host's C -2.87 e and 16.3 Å³; the perfect host's Si +2.87 e and 4.3 Å³", "elastic_dipole_eV": {"HSE06": [8.2, 22.5, 14.7, -8.8, 0.0, 0.0], "DD-r²SCAN": [8.4, 23.1, 15.0, -9.2, 0.0, 0.0], "r²SCAN": [8.4, 23.0, 14.7, -9.0, 0.0, 0.0]}, "relaxation_volume_Å3": {"HSE06": 10.4, "DD-r²SCAN": 10.6, "r²SCAN": 10.8}, "relaxation_volume_with_the_Fermi_level_at_the_conduction_band_Å3": {"HSE06": 10.8, "DD-r²SCAN": 11.1, "r²SCAN": 11.2}, "slopes_of_the_formation_energy": {"meV_per_%_of_biaxial_strain": {"(0 0 1)": {"HSE06": -277, "DD-r²SCAN": -288, "r²SCAN": -287}}, "meV_per_%_of_strain_under_uniaxial_stress": {"[1 0 0]": {"HSE06": -23, "DD-r²SCAN": -26, "r²SCAN": -27}, "[1 1 0], [0 1 0]": {"HSE06": -153, "DD-r²SCAN": -159, "r²SCAN": -159}}}}, {"charge": 0, "net_spin_μB": 1, "structure_in_HSE06": {"point_group_within_0.04_Å": "m", "in_words": "One P has 4 C at 1.66 to 1.81 Å, and lies 0.43 Å from a site of Si, which in the perfect crystal has 4 neighbours at a mean 1.89 Å. One C lies between the sites, with 1 C at 1.40 Å, 1 P at 1.66 Å and 1 Si at 1.99 Å. The host's other largest moves are C by 0.47 Å, Si by 0.33 Å and C by 0.31 Å. The largest moments, in μB, are 0.34 on C and 0.12 on C.", "nearest_atoms_Å": ["P 0.00 -0.83 -0.03", "C 0.00 0.83 0.03", "C 0.00 1.76 -1.02", "C -1.51 -1.42 -0.81", "C 1.51 -1.42 -0.81", "C 0.00 -0.74 1.79", "Si 0.00 1.23 1.98"]}, "Bader_charges_and_volumes_in_HSE06": "P +2.66 e and 6.0 Å³; C -1.51 e and 10.6 Å³", "elastic_dipole_eV": {"HSE06": [4.7, 32.5, 4.5, -9.2, 0.0, 0.0], "DD-r²SCAN": [4.9, 33.3, 4.7, -9.6, 0.0, 0.0], "r²SCAN": [4.8, 32.7, 4.8, -9.4, 0.0, 0.0]}, "relaxation_volume_Å3": {"HSE06": 9.6, "DD-r²SCAN": 9.7, "r²SCAN": 9.9}, "slopes_of_the_formation_energy": {"meV_per_%_of_biaxial_strain": {"(0 0 1)": {"HSE06": -364, "DD-r²SCAN": -374, "r²SCAN": -366}}, "meV_per_%_of_strain_under_uniaxial_stress": {"[1 0 0]": {"HSE06": 24, "DD-r²SCAN": 22, "r²SCAN": 21}, "[1 1 0], [0 1 0]": {"HSE06": -228, "DD-r²SCAN": -235, "r²SCAN": -230}}}}, {"charge": -1, "net_spin_μB": 0, "structure_in_HSE06": {"point_group_within_0.1_Å": "m", "in_words": "One P has 1 C at 1.62 Å and 3 C at 1.81 to 1.82 Å, and lies 0.38 Å from a site of Si, which in the perfect crystal has 4 neighbours at a mean 1.89 Å. One C has 1 C at 1.45 Å and 3 Si at 1.79 to 1.83 Å, and lies 0.51 Å from a site of C, which in the perfect crystal has 4 neighbours at a mean 1.88 Å. One C lies between the sites, with 1 C at 1.45 Å, 1 P at 1.62 Å and 1 Si at 1.93 Å. The host's other largest moves are Si by 0.39 Å and C by 0.31 Å.", "nearest_atoms_Å": ["P 0.00 -1.40 0.32", "C 0.00 1.18 -0.70", "C 0.00 0.22 0.38", "Si 0.00 0.80 -2.45", "C 0.00 -1.36 2.13", "C -1.50 -2.06 -0.47", "C 1.50 -2.06 -0.47", "Si 1.56 1.71 0.11", "Si -1.56 1.71 0.11", "Si 0.00 0.62 2.27"]}, "Bader_charges_and_volumes_in_HSE06": "P +2.70 e and 5.8 Å³; C -2.18 e and 12.8 Å³; C -1.88 e and 11.2 Å³", "elastic_dipole_eV": {"HSE06": [1.4, 34.2, 8.3, -7.6, 0.0, 0.0], "DD-r²SCAN": [1.4, 34.7, 9.0, -7.8, 0.0, 0.0], "r²SCAN": [1.3, 34.1, 8.7, -7.7, 0.0, 0.0]}, "relaxation_volume_Å3": {"HSE06": 10.1, "DD-r²SCAN": 10.2, "r²SCAN": 10.4}, "relaxation_volume_with_the_Fermi_level_at_the_conduction_band_Å3": {"HSE06": 9.7, "DD-r²SCAN": 9.8, "r²SCAN": 10.0}, "slopes_of_the_formation_energy": {"meV_per_%_of_biaxial_strain": {"(0 0 1)": {"HSE06": -340, "DD-r²SCAN": -345, "r²SCAN": -339}}, "meV_per_%_of_strain_under_uniaxial_stress": {"[1 0 0]": {"HSE06": 64, "DD-r²SCAN": 62, "r²SCAN": 61}, "[1 1 0], [0 1 0]": {"HSE06": -234, "DD-r²SCAN": -238, "r²SCAN": -234}}}}], "levels": [{"transition": "(+1/0)", "above_the_valence_band_eV": {"HSE06": 1.48, "DD-r²SCAN": 1.75, "r²SCAN": 1.2}, "growth_of_its_distance_from_the_valence_band_meV_per_GPa": {"HSE06": -5, "DD-r²SCAN": -5, "r²SCAN": -6}, "growth_of_its_distance_from_the_conduction_band_meV_per_GPa": {"HSE06": 8, "DD-r²SCAN": 8, "r²SCAN": 8}}, {"transition": "(0/-1)", "above_the_valence_band_eV": {"HSE06": 2.01, "DD-r²SCAN": 2.19, "r²SCAN": 1.63}, "growth_of_its_distance_from_the_valence_band_meV_per_GPa": {"HSE06": 3, "DD-r²SCAN": 3, "r²SCAN": 3}, "growth_of_its_distance_from_the_conduction_band_meV_per_GPa": {"HSE06": -1, "DD-r²SCAN": 0, "r²SCAN": -1}}], "agreement_of_the_methods": "Each of the defect's volumes and slopes has 3 methods. Of the 16 that aren't close to zero, they agree on every sign, and their range is a median 4% of the largest size. They agree on the order of the charges' volumes.", "series_in_HSE06": {"hydrostatic_pressure": {"volume_change_%": [-1.5, 0.0, 1.5], "pressure_GPa": [3.6, 0.0, -3.38], "band_gap_eV": [3.154, 3.146, 3.137], "charge_+1": {"change_in_formation_energy_meV": [230, 0, -223], "the_same_at_the_conduction_band_meV": [238, 0, -232], "mean_distance_from_P_to_its_4_nearest_C_Å": [1.77, 1.778, 1.786], "mean_distance_from_C_to_its_1_nearest_C_Å": [1.353, 1.356, 1.359]}, "charge_0": {"change_in_formation_energy_meV": [211, 0, -206], "mean_distance_from_P_to_its_4_nearest_C_Å": [1.76, 1.768, 1.775], "mean_distance_from_C_to_its_1_nearest_C_Å": [1.394, 1.397, 1.4]}, "charge_-1": {"change_in_formation_energy_meV": [222, 0, -218], "mean_distance_from_P_to_its_3_nearest_C_Å": [1.742, 1.749, 1.756], "mean_distance_from_C_to_its_1_nearest_C_Å": [1.443, 1.446, 1.449]}, "(+1/0)_above_the_valence_band_eV": [1.465, 1.485, 1.502], "(0/-1)_above_the_valence_band_eV": [2.025, 2.014, 2.003]}, "biaxial_strain_on_(0 0 1)": {"strain_%": [-2.0, -1.0, 0.0, 1.0, 2.0], "stress_GPa": [-13.71, -6.58, 0.0, 6.06, 11.62], "volume_change_per_unit_strain": 1.8, "band_gap_eV": [2.986, 3.073, 3.146, 3.145, 3.042], "rise_of_the_valence_top_beyond_its_mean_slope_meV": [14, 3, 0, 62, 158], "charge_+1": {"change_in_formation_energy_meV": [421, 275, 0, -219, -407], "the_same_at_the_conduction_band_meV": [261, 202, 0, -220, -511], "mean_distance_from_P_to_its_4_nearest_C_Å": [1.732, 1.764, 1.778, 1.791, 1.805], "mean_distance_from_C_to_its_1_nearest_C_Å": [1.332, 1.352, 1.356, 1.36, 1.364]}, "charge_0": {"change_in_formation_energy_meV": [720, 362, 0, -364, -729], "mean_distance_from_P_to_its_4_nearest_C_Å": [1.752, 1.76, 1.768, 1.775, 1.783], "mean_distance_from_C_to_its_1_nearest_C_Å": [1.394, 1.395, 1.397, 1.399, 1.4]}, "charge_-1": {"change_in_formation_energy_meV": [639, 330, 0, -405, -851], "mean_distance_from_P_to_its_3_nearest_C_Å": [1.729, 1.739, 1.749, 1.76, 1.771], "mean_distance_from_C_to_its_1_nearest_C_Å": [1.448, 1.447, 1.446, 1.445, 1.445]}, "(+1/0)_above_the_valence_band_eV": [1.784, 1.573, 1.485, 1.339, 1.163], "(0/-1)_above_the_valence_band_eV": [1.934, 1.982, 2.014, 1.974, 1.892]}, "uniaxial_stress_along_[1 0 0]_unless_another_is_named": {"strain_%": [-1.0, 0.0, 1.0], "stress_GPa": [-5.12, 0.0, 4.87], "volume_change_per_unit_strain": 0.71, "band_gap_eV": [3.04, 3.146, 3.068], "rise_of_the_valence_top_beyond_its_mean_slope_meV": [55, 0, 50], "charge_+1": {"direction": ["[1 0 0]", null, "[1 1 0]"], "change_in_formation_energy_meV": [77, 0, -107], "the_same_at_the_conduction_band_meV": [-29, 0, -185], "mean_distance_from_P_to_its_4_nearest_C_Å": [1.774, 1.778, 1.784], "mean_distance_from_C_to_its_1_nearest_C_Å": [1.354, 1.356, 1.358]}, "charge_0": {"direction": ["[1 0 0]", null, "[1 1 0]"], "change_in_formation_energy_meV": [-26, 0, -234], "mean_distance_from_P_to_its_4_nearest_C_Å": [1.763, 1.768, 1.77], "mean_distance_from_C_to_its_1_nearest_C_Å": [1.396, 1.397, 1.397]}, "charge_-1": {"direction": ["[1 0 0]", null, "[1 1 0]"], "change_in_formation_energy_meV": [-122, 0, -287], "mean_distance_from_P_to_its_3_nearest_C_Å": [1.743, 1.749, 1.753], "mean_distance_from_C_to_its_1_nearest_C_Å": [1.445, 1.446, 1.445]}, "(+1/0)_above_the_valence_band_eV": [1.381, 1.485, 1.358], "(0/-1)_above_the_valence_band_eV": [1.919, 2.014, 1.961]}}, "run_times": ["HSE06 relaxation and search for lower states of the perfect supercell, in the DFT code (400 atoms): 36 s on one H200.", "HSE06 relaxation and search for lower states, in the DFT code, 3 runs (401 atoms): 40 to 49 s each on one H100.", "HSE06 relaxations and searches for lower states under strain of the perfect supercell, in the DFT code, 3 runs (400 atoms): 63 to 113 s each on one H200.", "HSE06 relaxations and searches for lower states under strain of the perfect supercell, in the DFT code (400 atoms): 61 s on one H100.", "HSE06 relaxations and searches for lower states under strain, in the DFT code, 3 runs (401 atoms): 203 to 228 s each on one H100.", "DD-r²SCAN relaxation and search for lower states of the perfect supercell, in the DFT code (400 atoms): 45 s on one H100.", "DD-r²SCAN relaxation and search for lower states, in the DFT code, 3 runs (401 atoms): 45 to 50 s each on one H100.", "r²SCAN relaxation and search for lower states of the perfect supercell, in the DFT code (400 atoms): 122 s on 16 vCPUs (AMD EPYC).", "r²SCAN relaxation and search for lower states, in the DFT code, 3 runs (401 atoms): 345 to 527 s each on 16 vCPUs (AMD EPYC 9755, Intel Xeon Platinum 8488C)."]}